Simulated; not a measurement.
{"material": "F-43m AlP(110) on P-4m2 AlGaAs₂(100) [zincblende (110)]", "family": "junctions of semiconductors and insulators", "design": {"substrate": "AlGaAs2", "film": "AlP", "fit": 1}, "method": "One abrupt interface between two stoichiometric slabs in vacuum, at 0 K, with the film strained to the substrate. Indices are on the axes of each space group's standard setting. Each crystal was relaxed beforehand in r²SCAN+rVV10 in VASP. The learned potential PET-MAD ranked its faces and endings, and with D3 chose the arrangement, and but for magnetic metals and some other magnets set the film's thinning and inner displacements and each slab's far face, which DFT holds as they are. r²SCAN+rVV10 in our DFT code (PAW, 480 eV, dipole correction) relaxed up to 6 Å on each side of the interface, and the same atoms of each slab alone, for up to three pairs of endings. The values are those of the pair with the highest work of separation less the cost of its two cuts, which is the potential's less what the bare slabs gain in DFT. Band edges are those of the unstrained bulk crystals in HSE06, plus any spin–orbit shift from r²SCAN in VASP, lined up by the atoms' potentials in each slab's middle, and followed to the interface along any field there.", "check_against_measurements": {"summary": "The valence offsets were compared with published measurements on 103 pairs, whatever face was measured, and the conduction offsets on 40, many of them derived from measured gaps. They were 0.91 and 0.93 eV off (root mean square). Half of the valence offsets were within 0.38 eV, but 19 missed by over 1 eV, and the worst by 3.9 eV. Sorted afterwards, those with a face that is said to be made neutral by a partly filled plane, or with a warning of a field, did no better than predicting no change, and those with a gap of over 6 eV were about 1.2 eV off. The work and the dipole are unchecked. About a fifth of the library was added after this comparison: most of its magnets, ordered alloys and semimetals, every crystal of over 24 atoms, and those with Pr, Nd or a noble gas.", "properties": {"valence offset": {"bar": "missed, with a mean error in a change of 0.92 eV, against a bar of 0.35 and 1.76 for predicting no change", "least_change_taken_as_resolved": "0.95 eV"}, "conduction offset": {"bar": "missed, with a mean error in a change of 0.70 eV, against a bar of 0.35 and 1.42 for predicting no change", "least_change_taken_as_resolved": "0.95 eV"}}}, "known_limit": "Our DFT code often warns that a k-mesh, which is shifted off Γ, lacks the crystal's symmetry. For 107 bulk crystals with that warning, the HSE06 gaps were within 0.1 eV of VASP's. Its effect on the slabs is untested.", "warnings": ["Under this face, AlGaAs₂'s ordered cell has planes with unlike shares of Ga and Al, where a random alloy's are alike. So its bare levels and the values belong to this ordering and ending, and needn't be the alloy's.", "AlGaAs₂ is a small ordered cell, which stands for a crystal whose mixed atoms are usually disordered. Its gap and band edges may differ from a random one's by a few tenths of an eV.", "Nothing tests how far the two crystals would react in time, or whether this interface could be grown. Other faces, endings or oxygen contents can give very different values."], "substrate": {"formula": "AlGaAs2", "space_group": "P-4m2", "lattice_lengths_A": [3.996, 3.996, 5.672], "face": "(100)", "cells_in_the_ending": 1, "outer_planes_before_relaxing": "AlAs, GaAs at 2.0 Å", "on_the_relaxed_bare_face": "each element's outermost atom lies at a depth of 0.0 Å for As, 0.7 Å for Al and 2.1 Å for Ga", "hse06_gap_eV": 1.75, "r2scan_rvv10_gap_without_spin_orbit_coupling_eV": 1.46, "spin_orbit_coupling_included": true, "bare_ionisation_energy_eV": 5.4, "bare_electron_affinity_eV": 3.65}, "film": {"formula": "AlP", "space_group": "F-43m", "lattice_lengths_A": [5.464, 5.464, 5.464], "face": "(110)", "cells_in_the_ending": 1, "outer_planes_before_relaxing": "AlP, AlP at 1.9 Å", "on_the_relaxed_bare_face": "each element's outermost atom lies at a depth of 0.0 Å for P and 0.6 Å for Al", "note": "The lattice lengths are the unstrained crystal's, and the bare levels the strained film's.", "hse06_gap_eV": 2.27, "r2scan_rvv10_gap_without_spin_orbit_coupling_eV": 1.86, "spin_orbit_coupling_included": false, "bare_ionisation_energy_eV": 6.49, "bare_electron_affinity_eV": 4.22}, "fit": "1 cell of AlP(110) on 1 of AlGaAs₂(100), with [1-10] along [010], in 22.7 Å² and 44 atoms; the film is strained by +3.8% and +3.4% in the plane and −1.8% along its normal", "values": {"valence_offset_eV": -1.01, "conduction_offset_eV": -0.5, "work_of_separation_J_per_m2": 2.13, "shortest_distance_across_A": 2.38, "interface_dipole_eV": 0.07, "alignment": "staggered (type II), with the lower conduction edge in AlP and the higher valence edge in AlGaAs₂"}, "standard_errors": {}, "definitions": {"valence_offset_eV": "The film's valence edge less the substrate's.", "conduction_offset_eV": "The film's conduction edge less the substrate's.", "work_of_separation_J_per_m2": "The energy to part the interface into two relaxed slabs, with the film still strained.", "shortest_distance_across_A": "The shortest distance between an atom of the substrate and one of the film.", "interface_dipole_eV": "How far joining raises the film's levels against the substrate's, from where a common vacuum level puts them."}, "search": ["the learned potential PET-MAD, with D3's dispersion, relaxed 32 placings of 2 pairs of endings, and has a work of separation of 2.09 J/m² for this one", "AlGaAs₂ ends, before relaxing and in one cell of its face, in AlAs, GaAs at 2.0 Å", "AlP ends, before relaxing and in one cell of its face, in AlP, AlP at 1.9 Å", "AlGaAs₂'s indices are on its ordered cell's axes, and its (100) is the (110) face of its parent zincblende"], "other_endings": ["in the same DFT with AlGaAs₂ ending in GaAs, AlAs at 2.0 Å, which ranks 0.20 J/m² behind: valence offset −1.00 eV, conduction offset −0.49 eV, dipole −0.02 eV and work of separation 1.93 J/m², with a bare ionisation energy of 5.51 eV for AlGaAs₂ and P–Ga nearest across (its joined cell's furthest atom, of Al, moved 0.04 Å)"], "bonding": "shortest distance across 2.38 Å (P–Al, the film's atom first); contacts within 1.17 times their covalent radii and 0.7 Å of both atoms' shortest: P–Al 4.4 per nm² at 2.38 Å, Al–As 4.4 per nm² at 2.46 Å", "structure": {"cell_A": [[3.996, 0.0, 0.0], [0.0, 5.672, 0.0], [0.0, 0.0, 56.0]], "symbols": "Ga As Al As Ga As Al As Ga As Al As Ga As Al As Ga As Al As Ga As Al As Al P Al P Al P Al P Al P Al P Al P Al P Al P Al P", "substrate_atoms": 24, "positions_from_the_learned_potential_A": [[3.99, 5.25, 8.04], [1.99, 4.08, 7.35], [2.0, 2.85, 9.48], [3.99, 1.43, 9.6], [0.0, 5.65, 11.6], [2.0, 4.22, 11.55], [2.0, 2.84, 13.57], [0.0, 1.42, 13.57], [0.0, 0.0, 15.57], [2.0, 4.25, 15.57], [2.0, 2.84, 17.57], [0.0, 1.42, 17.57], [0.0, 0.0, 19.57], [2.0, 4.25, 19.57], [2.0, 2.84, 21.57], [0.0, 1.42, 21.57], [0.0, 0.0, 23.56], [2.0, 4.25, 23.56], [2.0, 2.84, 25.56], [3.99, 1.42, 25.55], [0.0, 0.0, 27.55], [2.0, 4.24, 27.56], [2.0, 2.84, 29.57], [3.99, 1.41, 29.56], [2.0, 2.37, 48.08], [4.0, 1.29, 48.65], [0.0, 5.61, 46.71], [2.0, 4.23, 46.65], [1.99, 2.76, 44.73], [3.99, 1.37, 44.76], [3.99, 5.61, 42.85], [1.99, 4.22, 42.85], [1.99, 2.77, 40.95], [3.99, 1.39, 40.95], [3.99, 5.61, 39.05], [1.99, 4.22, 39.05], [1.99, 2.77, 37.16], [3.99, 1.39, 37.16], [3.99, 5.61, 35.27], [1.99, 4.23, 35.26], [1.99, 2.77, 33.38], [3.99, 1.39, 33.38], [3.99, 5.6, 31.51], [1.99, 4.24, 31.49]], "relaxed_positions_A": [[3.99, 5.25, 8.04], [1.99, 4.08, 7.35], [2.0, 2.85, 9.48], [3.99, 1.43, 9.6], [0.0, 5.65, 11.6], [2.0, 4.22, 11.55], [2.0, 2.84, 13.57], [0.0, 1.42, 13.57], [0.0, 0.0, 15.57], [2.0, 4.25, 15.57], [2.0, 2.84, 17.57], [0.0, 1.42, 17.57], [0.0, 0.0, 19.57], [2.0, 4.25, 19.57], [2.0, 2.84, 21.57], [0.0, 1.42, 21.57], [0.0, 0.0, 23.56], [2.0, 4.25, 23.56], [2.0, 2.84, 25.56], [4.0, 1.42, 25.56], [-0.0, 0.0, 27.55], [2.0, 4.25, 27.56], [2.0, 2.84, 29.58], [3.99, 1.41, 29.56], [2.0, 2.37, 48.11], [4.0, 1.29, 48.68], [0.0, 5.61, 46.74], [2.0, 4.24, 46.67], [2.0, 2.76, 44.76], [3.99, 1.37, 44.78], [3.99, 5.61, 42.88], [1.99, 4.23, 42.88], [1.99, 2.77, 40.98], [3.99, 1.39, 40.98], [3.99, 5.61, 39.08], [1.99, 4.23, 39.08], [1.99, 2.77, 37.18], [3.99, 1.39, 37.19], [3.99, 5.61, 35.29], [1.99, 4.22, 35.28], [1.99, 2.77, 33.39], [3.99, 1.39, 33.4], [3.99, 5.6, 31.52], [1.99, 4.24, 31.51]], "largest_force_eV_per_A": 0.016}, "run_times": ["structure search with the learned potential PET-MAD and D3 (44 atoms): 146 s on 16 vCPUs (AMD EPYC).", "r²SCAN+rVV10 potentials and edges of a bulk crystal in our DFT code, 2 runs (2 to 4 atoms): 7 to 12 s each on 16 vCPUs (AMD EPYC, Intel Xeon).", "HSE06 band edges of a bulk crystal in our DFT code, 2 runs (2 to 4 atoms): 4 to 9 s each on 16 vCPUs (AMD EPYC).", "r²SCAN+rVV10 relaxation of a slab in our DFT code, 5 runs (20 to 44 atoms): 11 to 54 s each on 16 vCPUs (AMD EPYC).", "r²SCAN+rVV10 single point of a slab in our DFT code, 5 runs (20 to 44 atoms): 14 to 67 s each on 16 vCPUs (AMD EPYC, Intel Xeon)."]}